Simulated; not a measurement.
{"formula": "MgGe2O5", "space_group": "P-1", "property": "a calculation that gave no result", "of": {"calculation": "a search for hops in a learned potential", "settings": {"ion": "Mg", "by": "interstitial"}}, "method": {"name": "a search for hops in a learned potential, for the crystal as relaxed in r²SCAN", "program": "UPET 0.3.1, and the DFT code"}, "notes": ["The remaining notes are on the crystal's structure and ground state.", "The gap in r²SCAN is typically 20 to 30% too narrow, by our tests."], "caution": "The crystal's structure or ground state is in some doubt; see the notes after the results.", "structure": {"cell": {"a": 5.081, "b": 5.491, "c": 6.727, "alpha": 105.87, "beta": 97.64, "gamma": 111.55}, "sites": [["Mg", "2i", 0.3628, 0.7321, 0.2604], ["Ge", "1a", 0, 0, 0], ["Ge", "1b", 0, 0, 0.5], ["Ge", "2i", 0.3083, 0.678, 0.7593], ["O", "2i", 0.0087, 0.356, 0.1507], ["O", "2i", 0.1215, 0.9542, 0.2504], ["O", "2i", 0.2847, 0.8559, 0.5776], ["O", "2i", 0.3122, 0.359, 0.6218], ["O", "2i", 0.408, 0.1965, 0.0045]], "relaxed_in": "r²SCAN", "starting_structure": "a guess, made by putting other elements into another crystal's structure, and relaxing or resizing it with learned potentials"}, "ground_state": {"method": "r²SCAN", "program": "dft", "energy_above_hull_meV_per_atom": 33, "magnetic_order": "none"}, "notes_on_the_results": {"notes": ["No barrier is given for interstitial Mg, since the search in the learned potential failed to reach the saddle of a hop that may decide the barrier, and a second search, in PET-OMat, gave no sound path either. So DFT had no sound path to calculate. The search ran in the learned potential PET-MAD, in a supercell of 64 atoms that repeats every 8.7 Å, with the crystal's lattice held. The interstitial and its saddles were then relaxed again in a cell of 320 atoms (14.9 Å), whose energies are given. The potential has no notion of charge. The interstitial can rest in several forms. Form A is at (0.77, 0.58, 0.06), with 6 O at 1.94 to 2.07 Å, 2 Ge at 2.43 to 2.63 Å and 3 Mg at 2.60 to 2.93 Å. Form B, which is as low, is at (0.28, 0.42, 0.40), with 5 O at 1.86 to 2.17 Å, 5 Ge at 2.65 to 2.91 Å and 1 Mg at 2.53 Å. Energies are counted from the interstitial's lowest form. The interstitial's lowest hops are one from form B to form B, of 2.14 Å, with its saddle at 0.90 eV; one from form A to form B, in which 2 atoms move, but not in step, by 3.19 and 2.21 Å, at 0.90 eV; one from form A to form B, in which 2 atoms move together, by 2.21 and 2.11 Å, at 0.92 eV; one from form A to form B, in which 2 atoms move together, by 4.20 and 2.21 Å, at 1.50 eV; one from form B to form B, of 3.59 Å, at 1.50 eV. Of 40 candidate hops, 27 were followed to a saddle. The search dropped 1 of the 40 beforehand, for lying over about 5 eV halfway or for sliding to another resting place. As the potential relaxes them, without DFT, the hops that it followed to a saddle cross the crystal along a at 1.50 eV, which is at best an upper limit. That figure doesn't count as a value. Halfway along, and roughly relaxed by the potential in the smaller cell, one hop whose saddle wasn't reached lies at 0.34 eV. The search broke down there, so that is no result. Its band had its highest image at 2.31 eV when given up, which is no result either. The search was then repeated with PET-OMat as the potential. As the potential relaxes them, without DFT, the hops that it followed to a saddle cross the crystal along a at 1.29 eV, which is at best an upper limit. That figure doesn't count as a value. Every barrier, place, length and energy here, but the perfect crystal's, comes from structures that the learned potential relaxed and DFT didn't. Fixed settings of the search for hops, unless a run says otherwise: BFGS relaxes the defect's forms to 0.015 eV/Å or for 150 steps, whichever comes first. Each hop is first relaxed halfway along, in up to 5 of the roomiest ways past the atoms in between. Only hops that may bear on a barrier, and a few more, get a band, by one of those ways. Another way gets one only if its middle lies below that band's top, so a lower way can be missed. A band starts with 5 to 9 images between its ends, and has springs of 1 eV/Å² and the improved tangent. FIRE moves it to 0.3 eV/Å or for 25 steps, and then, with its top image climbing and looser limits for the others, to 0.04 eV/Å or for 80 steps. A band that passes a resting place is split there. A top image that hasn't settled is then moved on its own, by BFGS. A hop is given up if its ends relax to other places, if over 0.12 eV/Å is left on its top image, or if an atom jumps over 2.2 Å between images. In a larger cell BFGS relaxes each form and saddle to 0.01 eV/Å or for 110 steps, with a saddle kept from moving along its unstable mode, or along its band if none is found. It counts as lost there if its fastest atom's distance to one of its 4 nearest neighbours changes by over 0.3 Å. Any band still running 120 minutes into the search is stopped, and so is any relaxation at 180 minutes. Fixed settings of the denser bands in PET-MAD: up to 12 hops that still have no saddle, and may decide the easiest path or the barrier that was asked for, get such bands from two starts, and keep the lower. Those have 7 to 35 images between their ends, whatever number the run has set, and springs of 5 eV/Å². FIRE moves them whole for up to 250 steps, and only then do their top images climb, by BFGS. They are given up 220 minutes into the search, and in this potential the search's other two limits on time are 180 minutes longer than usual. Within one search, any second potential only recalculates the energies, with no atom moved, and its figures aren't given here.", "The remaining notes are on the crystal's structure and ground state.", "Learned potentials relaxed some other structures of this formula and put them higher, and DFT didn't calculate them, so one may still be lower."]}, "run_times": {"this_calculation": ["The learned potential PET-MAD, relaxations and nudged elastic bands for an interstitial's hops, then single points of the smaller cell in PET-OMat (65 atoms, at least 27 paths, minima and saddles relaxed again with 321 atoms): 5.0 h on 16 vCPUs (AMD EPYC).", "The learned potential PET-OMat, relaxations and nudged elastic bands for an interstitial's hops, then single points of the smaller cell in PET-MAD (65 atoms, at least 32 paths, minima and saddles relaxed again with 321 atoms): 4.2 h on 16 vCPUs (Intel Xeon).", "Together these used 148 vCPU-hours."]}}